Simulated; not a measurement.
{"formula": "Li3RaAs2", "space_group": "C2/m", "property": "effective masses", "method": {"name": "r²SCAN without spin–orbit coupling or phonons, as the bare bands' conductivity masses, averaged over each edge's carriers at 300 K", "program": "The DFT code and BoltzTraP2 26.3.1", "known_error": "In our tests against HSE06 with spin–orbit coupling, r²SCAN's mean masses were 8% off for the electrons of 12 semiconductors and 13% off for the holes of nine, which were mostly too light."}, "notes": ["A carrier's mass is the harmonic mean over directions.", "The distance to the next band is the least at one k-point, among the states within 0.1 eV of the edge.", "Spin–orbit coupling on its heavy atoms can change the masses markedly.", "Coordinates of k are in the reciprocal axes of the conventional cell.", "The remaining notes are on the crystal's structure and ground state.", "Nearly all the compounds of Ra from which the hull is built are copies of like elements' compounds, so a missing competing phase is likelier than usual."], "structure": {"cell": {"a": 16.122, "b": 4.53, "c": 8.011, "beta": 113.57}, "sites": [["Li", "4i", 0.0259, 0, 0.3467], ["Li", "4i", 0.3176, 0, 0.55], ["Li", "4i", 0.3993, 0, 0.3154], ["Ra", "4i", 0.1535, 0, 0.085], ["As", "4i", 0.1718, 0, 0.6486], ["As", "4i", 0.4822, 0, 0.8317]], "relaxed_in": "r²SCAN", "starting_structure": "a guess, made by putting other elements into another crystal's structure, with its cell estimated from like compounds, by learned potentials and a fit to DFT's volumes"}, "values": {"electron_mass_mₑ": 0.63, "electron_masses_by_direction_mₑ": {"along c": 0.3, "along b": 0.69, "normal to the bc plane": 28}, "electron_density_of_states_mass_mₑ": 1.7, "effective_density_of_conduction_states_at_300_K_per_cm3": 5.4e+19, "conduction_bottom_at": "near k = (0.97, 0.49, −0.5)", "distance_to_the_next_conduction_band_eV": 1.39, "hole_mass_mₑ": 0.73, "hole_masses_by_direction_mₑ": {"along b": 0.39, "at 5° from c": 0.72, "at 5° from the normal to the bc plane": 8.2}, "hole_density_of_states_mass_mₑ": 1.6, "effective_density_of_valence_states_at_300_K_per_cm3": 5e+19, "valence_top_at": "near k = (0.44, 0, −0.44)", "distance_to_the_next_valence_band_eV": 0.19}, "ground_state": {"method": "r²SCAN", "program": "dft", "energy_above_hull_meV_per_atom": 10, "magnetic_order": "none"}, "notes_on_the_results": {"notes": ["The remaining notes are on the crystal's structure and ground state.", "At its size, the gap in r²SCAN is typically 20 to 40% too narrow, by our tests, and can be under half the real one."]}, "run_times": {"this_property": ["r²SCAN single point with band energies, 6 runs (12 atoms, 96 k-points): from 18 s (bands at 58 k-points) to 40 s (bands at 320 k-points) on 16 vCPUs (Intel Xeon), summing to 3.1 min.", "r²SCAN single point with band energies (12 atoms, 96 k-points, bands at 2 k-points): 34 s on 4 vCPUs (Intel Xeon).", "BoltzTraP2, band interpolation and Boltzmann transport (12 atoms, 3 bands, 662 irreducible k-points): 22 s on 4 vCPUs (Intel Xeon).", "Together these used 53 vCPU-minutes."]}}